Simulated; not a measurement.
{"film": "amorphous In–Ga–Zn oxide (In:Ga:Zn = 10:1:1)", "defect": "an oxygen vacancy", "series": "Oxygen vacancies in amorphous In–Ga–Zn oxide (In:Ga:Zn = 10:1:1), from site to site", "method": "Plane-wave PAW DFT in our DFT code, at the one k-point (¼, ¼, ¼) and at the film's own fixed lattice. r²SCAN found the structures, with the middle of a smooth cutoff at 330 eV in the searches and then at 540 eV. HSE06, DD-PBE0 and HISS are single points at those structures, at 510 eV. DD-PBE0 has 1/ε∞ = 0.25 of exact exchange, by the film's calculated ε∞, and HISS is a double range-separated hybrid. An even number of electrons was relaxed without spin, and then tested for a lower magnetic state in r²SCAN, but in the hybrids only at saddles with a narrow gap. \"HSE06, relaxed\" is no single point, but has each structure converged again in HSE06. At each charge DFT relaxed starting structures about the site, and for a full shell that stayed there a learned potential proposed more. The lowest form at the site was taken, which needn't be the lowest in the cell. Where hops were searched, it then settled, step by step, into any lower minimum that it reaches with its electrons kept, either over less than 0.2 eV or, if that minimum is no hop away, by a way no higher than its lowest hop. Values are for the settled form unless they say otherwise. A vacancy lies at that O site of the perfect film which is left over when all O are matched to those by the least movement, so it can move while trapped electrons stay on some of the same metals. An ionised one often settles at another site, and its main level then includes that move. Annealing, which wasn't done, would let an ionised one find lower sites and the glass close up further about it, and so raise its levels. A hop moves an O or H by over 1.5 Å to another site, or changes what an H is bonded to. It keeps any trapped electrons at every minimum and saddle on its way, and in r²SCAN has a barrier back of at least 0.15 eV. Its barrier is r²SCAN's highest saddle over the start, with no zero-point energy or correction for images. Where it has several, those within 0.1 eV of that one were tested too, and some lower ones, as where its prefactor is large. Its rate adds the waiting time over any of them that lengthens the wait by a quarter or more in some method. An untested one may still be the slowest. A rate is along that one way, and counts no time in any minimum but the start. A hop's end may fall further. A single hop may be undone, so these aren't the activation energies of diffusion. Climbing-image nudged elastic bands (NEBs) ran towards the likeliest neighbouring minima. A saddle was sought at each hump, and any that converged was relaxed down both sides, until saddles, or NEBs with no hump, joined the two ends, or a few rounds had run. The lowest hops found are given, with each sort of end in turn. Rates are from harmonic transition-state theory with quantum modes and no thermal expansion, times Skodje and Truhlar's tunnelling factor for a parabolic barrier. A prefactor is one saddle's rate divided by exp(−barrier/kT), so it includes the zero-point energy, which the barrier leaves out. Every method's rate has r²SCAN's prefactor, in which any other mode within 15 cm⁻¹ of zero counts as 15. The modes are the whole cell's, at the lower cutoff. Structures and charges are r²SCAN's. In, Ga and Zn count as bonded to O within 2.65, 2.35 and 2.5 Å, and to H within 2.45, 2.2 and 2.25. A bond to O is broken or made if it passes that by 0.15 Å on both sides. Coordinates are in Å from the O, the vacant site, the H or the middle of two H.", "film's_making": "The film is modelled by 7 cubic, periodic and stoichiometric cells of 177 atoms, with no surface and no hydrogen of their own. A learned potential cooled each from a melt, at 30 K/ps from 1,900 to 700 K, at no pressure. Most compositions were cooled more slowly, but those like this one then tend to crystallise. 1 more of this film's cells was dropped for beginning to crystallise. r²SCAN relaxed the cells to zero pressure, though a cube keeps a shear stress of about 1 GPa, and aged them: it put a vacancy (neutral, and +2) or a proton at each O, or a hydride beside each metal atom, relaxed, undid that and relaxed again, and kept any form that was over 0.04 eV lower with no O–O or metal–metal bond. A wider search can still find lower ones. A sputtered or ALD film isn't made so, and its structure may differ.", "known_errors": "At 34 sites r²SCAN's search was repeated with twice the effort and another seed. Of their 50 lowest barriers, 37 stayed within 0.05 eV. The rest moved by a median of 24%, and three several-fold, mostly as the defect began in another form. At the full cutoff and with opposite finite differences, 12 hops' r²SCAN prefactors moved by 0.08 of a decade (root mean square; 20%), but the harmonic approximation itself wasn't tested. Converged again in cells eight times as large, in r²SCAN at the lower cutoff, 61 barriers moved by 0.10 eV (root mean square; 12% of their mean), and most where the defect rearranges the film widely. Nine more had saddles whose filled level lay over r²SCAN's conduction edge or within 0.3 eV of it, and at least four of those ionised. Even with their electrons kept at the defect, the nine fell by 25% on average (17% in HSE06 at those structures), and two by over 75%. At the same structures, 31 r²SCAN barriers differed in VASP by 0.05 eV (root mean square; 6%). Against the RPA at the same structures, 36 barriers of defects with H were on average 12% lower in r²SCAN, and 7 to 8% in HSE06 and DD-PBE0, while HISS's scattered by 12%. For 24 of bare vacancies, the root mean square difference was 5% in HSE06 and DD-PBE0, 10% in r²SCAN and 14% in HISS. ", "lab_check": "We found no measured barrier or rate that is known to be this defect's, so these values are unchecked. Models of films' anneals and transistors' drift that were built on like calculations have missed their tests against measurements.", "cell": {"atoms": "In60 Ga6 Zn6 O105", "side_Å": 13.24, "film's_density_g/cm³": 6.57}, "site": "cell 3, site 114 (In3), an O that was chosen at random, apart from its cell's others", "charges": [{"charge": "+2", "start": {"vacant_O_site_in_the_perfect_film,_which_isn't_the_chosen_one": {"its_metals_(and_how_many_O_each_has)": "In at 2.10 Å (5 O), In at 2.18 Å (5 O), In at 2.18 Å (5 O), In at 2.52 Å (6 O)", "Bader_charge_e": -1.29, "electron's_potential_energy_over_the_mean_at_O_eV": 0.08}}, "search": "20 relaxations at neighbouring places, 71 NEBs and 75 saddles", "hops": [{"hop": "the vacancy moves", "saddles_on_the_way": 2, "at_the_highest": "a rearrangement on the way", "film's_change": {"furthest_move": "O by 1.59 Å", "move_over_0.5_Å": "2 O and 1 In", "bonds_broken": "4 In–O", "bonds_made": "5 In–O and 1 Zn–O"}, "saddle": {"its_unstable_mode_moves_most": "O", "moving_O's_metals": "In at 2.10 Å (5 O), In at 2.18 Å (5 O), In at 2.64 Å (6 O)", "atoms_within_3.5_Å_of_the_moving_O_xyz": "O 0.00 0.00 0.00; In 1.40 -0.48 -1.48; In 0.05 1.88 1.11; In 0.01 -2.28 1.33; O -1.88 -2.07 0.29; In -1.86 1.67 -1.33; O -2.17 1.56 1.02; O -0.39 -1.28 -2.63; O 2.91 0.51 -0.20; In -2.57 -0.45 1.40; O -0.17 2.97 -0.67; O 0.90 1.14 2.74; O -1.11 -1.24 2.84; O 1.82 -1.59 2.31; In -2.27 -1.77 -1.74; O 1.50 1.10 -2.83", "imaginary_wavenumber_cm⁻¹": 111}, "end": {"metals_about_the_emptied_site": "In3Ga"}, "end_over_the_start_eV": {"r²SCAN": -0.01, "HSE06": -0.09, "DD-PBE0": -0.09, "HISS": -0.22, "HSE06, relaxed": -0.05}, "barrier_eV": {"r²SCAN": 0.23, "HSE06": 0.21, "DD-PBE0": 0.21, "HISS": 0.17, "HSE06, relaxed": 0.26}, "barrier's_range_across_methods": {"eV": 0.08, "percent_of_their_mean": 39}, "repeats": [{"method": "r²SCAN in VASP 6.6.1, with its usual PAW potentials (In_d, Ga_d, Zn, O and H), at 600 eV and at the same k-point and structures. Where a filled level lies within 0.5 eV of the conduction edge, the lower of a singlet and a triplet is taken. A charged cell's PBEsol start warns of BRMIX, as it begins from neutral atoms.", "barrier_eV": 0.22}], "zero-point_change_eV": -0.02, "other_saddles_that_slow_it": [{"over_r²SCAN's_highest_eV": {"r²SCAN": -0.04, "HSE06": 0.03, "DD-PBE0": 0.03, "HISS": 0.1}, "imaginary_wavenumber_cm⁻¹": 70, "zero-point_change_eV": -0.03, "prefactor_THz": {"100 °C": 10.0, "250 °C": 9.5, "400 °C": 9.2}}], "rates": {"100 °C": {"prefactor_THz": 27.0, "log10_of_the_rate_per_second": {"r²SCAN": 10.1, "HSE06": 9.7, "DD-PBE0": 9.7, "HISS": 9.4, "HSE06, relaxed": 9.1}, "range_in_decades": 1.0}, "250 °C": {"prefactor_THz": 27.0, "log10_of_the_rate_per_second": {"r²SCAN": 10.9, "HSE06": 10.6, "DD-PBE0": 10.6, "HISS": 10.4, "HSE06, relaxed": 10.2}, "range_in_decades": 0.7}, "400 °C": {"prefactor_THz": 27.0, "log10_of_the_rate_per_second": {"r²SCAN": 11.3, "HSE06": 11.1, "DD-PBE0": 11.1, "HISS": 10.9, "HSE06, relaxed": 10.8}, "range_in_decades": 0.6}}, "notes": ["Its rates count the other saddle given too, while the barrier and the prefactor beside them are those of r²SCAN's highest alone. A height over it is from single points at both saddles, as the search left them, with spin tested only at a narrow gap. Relaxed HSE06 takes HSE06's."]}, {"hop": "the vacancy moves", "saddles_on_the_way": 1, "film's_change": {"furthest_move": "O by 1.82 Å", "move_over_0.5_Å": "5 O", "bonds_broken": "2 In–O", "bonds_made": "2 In–O"}, "saddle": {"its_unstable_mode_moves_most": "O", "moving_O's_metals": "In at 2.04 Å (5 O), In at 2.07 Å (5 O), In at 2.61 Å (6 O)", "atoms_within_3.5_Å_of_the_moving_O_xyz": "O 0.00 0.00 0.00; In -1.11 0.47 1.65; In -0.77 -0.87 -1.72; In -0.46 2.33 -1.10; In 1.59 -1.73 1.58; O 1.17 -0.51 -2.57; O -1.87 1.00 -1.97; O -0.58 2.47 1.44; O 2.82 -0.82 0.13; O 0.31 -0.66 2.89; O -3.03 0.83 0.78; In 3.09 0.20 -1.62", "imaginary_wavenumber_cm⁻¹": 156}, "end": {"metals_about_the_emptied_site": "In3"}, "end_over_the_start_eV": {"r²SCAN": 0.56, "HSE06": 0.45, "DD-PBE0": 0.46, "HISS": 0.38, "HSE06, relaxed": 0.47}, "barrier_eV": {"r²SCAN": 0.73, "HSE06": 0.72, "DD-PBE0": 0.72, "HISS": 0.75, "HSE06, relaxed": 0.74}, "barrier's_range_across_methods": {"eV": 0.04, "percent_of_their_mean": 5}, "zero-point_change_eV": -0.01, "rates": {"100 °C": {"prefactor_THz": 4.5, "log10_of_the_rate_per_second": {"r²SCAN": 2.8, "HSE06": 3.0, "DD-PBE0": 2.9, "HISS": 2.5, "HSE06, relaxed": 2.7}, "range_in_decades": 0.5}, "250 °C": {"prefactor_THz": 4.4, "log10_of_the_rate_per_second": {"r²SCAN": 5.6, "HSE06": 5.8, "DD-PBE0": 5.7, "HISS": 5.4, "HSE06, relaxed": 5.5}, "range_in_decades": 0.4}, "400 °C": {"prefactor_THz": 4.4, "log10_of_the_rate_per_second": {"r²SCAN": 7.2, "HSE06": 7.3, "DD-PBE0": 7.3, "HISS": 7.0, "HSE06, relaxed": 7.1}, "range_in_decades": 0.3}}}, {"hop": "the vacancy moves", "saddles_on_the_way": 2, "at_the_highest": "a rearrangement on the way", "film's_change": {"furthest_move": "O by 2.40 Å", "move_over_0.5_Å": "6 O and 1 In", "bonds_broken": "4 In–O and 1 Ga–O", "bonds_made": "5 In–O and 1 Ga–O"}, "saddle": {"its_unstable_mode_moves_most": "O", "moving_O's_metals": "In at 2.06 Å (4 O), In at 2.22 Å (6 O)", "atoms_within_3.5_Å_of_the_moving_O_xyz": "O 0.00 0.00 0.00; In 0.60 1.84 0.71; In -1.92 -0.85 0.70; In 0.14 -1.46 -2.23; O -1.08 -2.43 -0.73; O -0.94 2.74 -0.35; Ga 0.34 -2.89 0.47; O -0.84 -2.26 1.92; O 1.65 -2.06 1.64; O 0.74 0.40 -3.01; Ga 0.62 -1.07 2.87; O 1.58 -2.53 -0.99; O -2.55 0.80 1.79; In -0.76 1.94 -2.48; O 0.07 2.07 2.72", "imaginary_wavenumber_cm⁻¹": 62}, "end": {"metals_about_the_emptied_site": "In2Ga2"}, "end_over_the_start_eV": {"r²SCAN": 0.15, "HSE06": 0.05, "DD-PBE0": 0.06, "HISS": -0.02}, "barrier_eV": {"r²SCAN": 0.79, "HSE06": 0.76, "DD-PBE0": 0.76, "HISS": 0.77, "HSE06, relaxed": 0.8}, "barrier's_range_across_methods": {"eV": 0.04, "percent_of_their_mean": 5}, "zero-point_change_eV": -0.01, "rates": {"100 °C": {"prefactor_THz": 4.0, "log10_of_the_rate_per_second": {"r²SCAN": 1.9, "HSE06": 2.3, "DD-PBE0": 2.3, "HISS": 2.2, "HSE06, relaxed": 1.8}, "range_in_decades": 0.6}, "250 °C": {"prefactor_THz": 4.0, "log10_of_the_rate_per_second": {"r²SCAN": 5.0, "HSE06": 5.3, "DD-PBE0": 5.2, "HISS": 5.1, "HSE06, relaxed": 4.9}, "range_in_decades": 0.4}, "400 °C": {"prefactor_THz": 4.0, "log10_of_the_rate_per_second": {"r²SCAN": 6.7, "HSE06": 6.9, "DD-PBE0": 6.9, "HISS": 6.8, "HSE06, relaxed": 6.6}, "range_in_decades": 0.3}}, "notes": ["At the end, relaxing in HSE06 led to another structure, with a move of 0.5 Å, so that has no value."]}]}, {"charge": "0", "start": {"vacant_O_site_in_the_perfect_film": {"its_metals_(and_how_many_O_each_has)": "In at 2.06 Å (5 O), In at 2.08 Å (6 O), In at 2.18 Å (5 O)", "Bader_charge_e": -1.27, "electron's_potential_energy_over_the_mean_at_O_eV": 0.06}, "trapped_electrons": {"of_the_highest_filled_level": "In with 4 O has 24% (and gains 0.66 e), In with 5 O has 14% (and gains 0.37 e)", "closest_of_those_metals": "In–In at 3.20 Å, against 3.69 in the perfect film"}}, "search": "13 relaxations at neighbouring places, 9 NEBs and 8 saddles", "ionising": "It can give electrons to the conduction band. In r²SCAN the lowest such way found has its top 0.03 eV over the start. That is only an upper bound, and has no rate, since the band lies well over its true edge at this k-point.", "hops": "None with a converged saddle and its electrons trapped all the way was found within about 3.5 eV, which doesn't show that there is none."}], "note_on_the_runs": "A run of rough relaxations has up to four, with the time of all and the steps of the longest.", "run_times": ["rough r²SCAN relaxations of a search, in our DFT code, 11 runs (176 atoms): 80 to 558 s each on 8 vCPUs (AMD EPYC).", "rough r²SCAN bands, with their saddles and descents, in our DFT code, 80 runs (176 atoms): 139 to 1,689 s each on 8 vCPUs (AMD EPYC, Intel Xeon).", "r²SCAN saddle search and single point, in our DFT code, 4 runs (176 atoms): 264 to 567 s each on 8 vCPUs (AMD EPYC, Intel Xeon).", "single points in HSE06, DD-PBE0, HISS, with the search for lower states, in our DFT code, 5 runs (176 atoms): 38 to 46 s each on one H200.", "HSE06 saddle search and single point, in our DFT code, 2 runs (176 atoms): 31 s each on one H200.", "r²SCAN relaxation and single point, in our DFT code, 3 runs (176 atoms): 230 to 268 s each on 8 vCPUs (AMD EPYC, Intel Xeon).", "HSE06 relaxation and single point, in our DFT code, 3 runs (176 atoms): 20 to 28 s each on one H200.", "the whole cell's rough r²SCAN force constants, by finite differences, in our DFT code, 3 runs (176 atoms): 196 to 213 s each on one H200.", "single points in HSE06, DD-PBE0, HISS, with the search for lower states, in our DFT code (176 atoms): 52 s on one H100.", "HSE06 saddle search and single point, in our DFT code (176 atoms): 38 s on one H100.", "the whole cell's rough r²SCAN force constants, by finite differences, in our DFT code, 2 runs (176 atoms): 215 to 237 s each on one H100.", "single points in r²SCAN, HSE06, DD-PBE0, HISS, with the search for lower states, in our DFT code, 2 runs (176 atoms): 45 to 55 s each on one H100."]}